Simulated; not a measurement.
{"formula": "PbP6N12H4", "space_group": "Fmm2", "property": "orbital make-up of the electronic states", "method": {"name": "r²SCAN, with Löwdin's projections of the states", "program": "our DFT code", "known_error": "In our tests on 61 crystals, our DFT code and VASP agreed within 0.05 eV on a centre and 1 point on a share nine times in ten, but another choice of orbitals often changes a share by 10 to 60% of itself, and typically moves a centre by 0.1 eV, or by 0.3 for an early metal's d and 0.7 for a metal's p."}, "notes": ["Our DFT code projects the states on free atoms' orbitals, made orthogonal by Löwdin's method, and our own script averages over energy, so counts and shares are approximate.", "A shell's centre is the mean energy of the middle 80% of its filled states, over all its element's atoms, and its marks are the means around their 10% and 90% points. Its count includes its share of the bonds, so a formally empty shell has one too.", "What a shell has below the lowest energy that is counted, as in the 2s bands of N, O and F, is left out, so its count can be short.", "Energies are from the valence-band top, and states are counted down to −12 eV, or −17 for Pb 6s. A shell may have gaps between its marks, so its centre is a mean and needn't be a level. Weight in a distant band can pull a mark far out, and the centre too.", "The shares of the highest filled and the lowest empty state are means over any states that are degenerate with them. Those within 0.3 eV can differ, since a flatter band nearby can outweigh that state.", "The rest of the states lies in shells that aren't named, such as most elements' outer s, or in no orbital, as between the atoms.", "These states are calculated without spin–orbit coupling, which would split Pb 6p.", "The remaining notes are on the crystal's structure and ground state.", "The gap in r²SCAN is typically 20 to 30% too narrow, by our tests.", "With spin–orbit coupling a gap in r²SCAN is usually too narrow, so it needn't be nearer the real one than the gap without."], "values": {"filled_shells": {"Pb 6s": {"electrons_per_atom": 2.0, "centre_eV": -5.66, "lower_mark_eV": -8.0, "upper_mark_eV": -0.8}, "Pb 6p": {"electrons_per_atom": 0.9, "centre_eV": -3.33, "lower_mark_eV": -5.2, "upper_mark_eV": -1.7}, "P 3p": {"electrons_per_atom": 1.5, "centre_eV": -7.29, "lower_mark_eV": -10.0, "upper_mark_eV": -2.9}, "N 2p": {"electrons_per_atom": 4.3, "centre_eV": -4.15, "lower_mark_eV": -9.0, "upper_mark_eV": -1.1}, "H 1s": {"electrons_per_atom": 0.4, "centre_eV": -7.83, "lower_mark_eV": -9.9, "upper_mark_eV": -5.4}}, "shares_within_0.3_eV_of_the_valence_band_top_percent": {"N 2p": 69, "Pb 6s": 16, "P 3p": 2, "the rest": 13}, "shares_within_0.3_eV_of_the_conduction_band_bottom_percent": {"Pb 6p": 59, "P 3p": 14, "N 2p": 8, "H 1s": 2, "the rest": 17}, "shares_of_the_highest_filled_state_percent": {"N 2p": 66, "Pb 6s": 17, "the rest": 17}, "shares_of_the_lowest_empty_state_percent": {"Pb 6p": 64, "P 3p": 13, "N 2p": 7, "the rest": 14}}, "structure": {"cell": {"a": 8.708, "b": 23.028, "c": 4.949}, "sites": [["Pb", "4a", 0, 0, 0.002], ["P", "8c", 0, 0.2145, 0.4437], ["P", "16e", 0.1633, 0.0984, 0.4918], ["N", "8c", 0, 0.0727, 0.5809], ["N", "8c", 0, 0.2285, 0.125], ["N", "16e", 0.148, 0.1717, 0.5187], ["N", "16e", 0.1993, 0.0788, 0.1858], ["H", "16e", 0.2475, 0.1916, 0.0072]], "relaxed_in": "r²SCAN", "starting_structure": "a guess, made by putting other elements into another crystal's structure, and relaxing or resizing it with learned potentials"}, "ground_state": {"method": "r²SCAN", "program": "our DFT code", "energy_above_hull_meV_per_atom": 0, "magnetic_order": "none"}, "run_times": {"this_property": ["Our DFT code, r²SCAN single point with density of states (23 atoms, 6×6×6 k-mesh, 13×13×13 k-mesh for the density of states): 56 s on 16 vCPUs (AMD EPYC)."]}}